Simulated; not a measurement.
{"formula": "Rh2IrO6", "space_group": "P4_2/mnm", "property": "Bader charges", "method": {"name": "r²SCAN, with Bader's analysis of the density", "program": "our DFT code", "known_error": "In our tests on over 100 crystals, our DFT code's and VASP's mean charges of an element differed by 0.01 e in the median, and by about 0.3 e at most, in perchlorates, where our DFT code's match a calculation with all the electrons."}, "notes": ["A Bader charge is not an oxidation state: in a salt it's usually smaller, and in an alloy it also counts how the atoms share the space.", "Our own script averages the atoms' charges, and gives any maximum of the density on a bond between two like atoms of a non-metal or metalloid to those atoms.", "Electrons between the atoms, as in an electride, count as an atom's unless the density has a maximum there.", "The values leave out spin–orbit coupling.", "The remaining notes are on the crystal's structure and ground state.", "Without a U, r²SCAN can turn an insulating oxide or halide with moments into a metal.", "r²SCAN can give a metal moments that are too large, or that the real one lacks, and can choose the wrong order."], "caution": "The crystal's structure or ground state is in some doubt; see the notes after the results.", "structure": {"cell": {"a": 4.491, "c": 9.331}, "sites": [["Rh", "4e", 0, 0, 0.3334], ["Ir", "2a", 0, 0, 0], ["O", "4f", 0.3034, 0.3034, 0], ["O", "8j", 0.3087, 0.3087, 0.3343]], "relaxed_in": "r²SCAN", "starting_structure": "a guess, made by putting other elements into another crystal's structure, and relaxing or resizing it with learned potentials"}, "values": {"mean_charges_e": {"Rh": 1.64, "Ir": 2.02, "O": -0.88}, "mean_basin_volumes_Å3": {"Rh": 10.9, "Ir": 11.5, "O": 10.1}}, "ground_state": {"method": "r²SCAN", "program": "our DFT code", "energy_above_hull_meV_per_atom": 0, "magnetic_order": "ferromagnetic", "kind_of_order_is_decided_in_this_method": false}, "notes_on_the_results": {"notes": ["The remaining notes are on the crystal's structure and ground state.", "The magnetic order is undecided, since the lowest states are too close to rank with confidence.", "The moments vanish in a run with spin–orbit coupling, so the magnetic order that is given may exist only without it."]}, "run_times": {"this_property": ["Our DFT code, r²SCAN single point with Bader charges (18 atoms, 512 k-points, spin-polarised): 32 s on 16 vCPUs (AMD EPYC)."]}}